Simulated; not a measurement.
{"formula": "Ge(BF4)2", "space_group": "C2", "property": "phonon spectrum", "method": {"name": "harmonic phonons by finite displacements in r²SCAN+rVV10", "program": "The DFT code for the forces and phonopy 4.13 for the dynamical matrices, with our own scripts for the force constants, their interpolation and the sums", "known_error": "In our tests of r²SCAN on insulators without moments, the highest optical frequency at Γ, without any longitudinal shift, was typically 1.3% from the measured one (91 crystals) and the entropy at 298 K 1.2% (62), with nine in ten within about 6 and 4%, but one soft polar mode was 30% too low. Those tests had phonopy's usual interpolation, and not this one, which hasn't been tested against measurement. It's least sure for the softest sound waves, which it can make too stiff or too soft, and so for the displacements, above all in layers, chains or molecules."}, "notes": ["The force constants are from frozen waves at 6 distinct wavevectors, on a superlattice that is at least 10 Å across. One further wave was calculated apart, and the interpolation doesn't use it.", "The LO–TO splitting is from Born charges and ε∞ found by perturbation theory with r²SCAN.", "The optical frequencies at Γ are without the shift of the longitudinal modes.", "The sums over the modes are given whether or not the crystal survives to each temperature, and leave out anharmonicity and thermal expansion.", "An instability between the calculated wavevectors could be missed, as could a weak one to a uniform strain.", "The Debye temperature is that of a Debye spectrum with the same mean frequency, and can lie far from the usual one, which rests on the sound waves.", "Wavevectors q are in the reciprocal axes of the conventional cell.", "The remaining notes are on the crystal's structure and ground state.", "The gap of a halide in r²SCAN+rVV10 is typically 25 to 35% too narrow, by our tests."], "caution": "Some of these results are doubtful; see the notes after them.", "structure": {"cell": {"a": 9.132, "b": 5.015, "c": 6.019, "beta": 112.21}, "sites": [["Ge", "2a", 0, 0, 0], ["B", "4c", 0.1973, 0.8234, 0.6903], ["F", "4c", 0.1269, 0.3123, 0.1818], ["F", "4c", 0.1367, 0.603, 0.7552], ["F", "4c", 0.1498, 0.0577, 0.7763], ["F", "4c", 0.1666, 0.8443, 0.4509]], "relaxed_in": "r²SCAN+rVV10", "starting_structure": "a guess, made by putting other elements into another crystal's structure, and relaxing or resizing it with learned potentials"}, "values": {"has_imaginary_modes": false, "highest_frequency_cm-1": 1305, "optical_frequencies_at_gamma_cm-1": [75, 83, 91, 105, 113, 131, 135, 144, 166, 175, 199, 221, 341, 346, 370, 374, 488, 498, 509, 518, 522, 540, 685, 724, 846, 854, 1055, 1067, 1216, 1220], "highest_longitudinal_frequency_at_gamma_cm-1": 1305, "frequencies_at_zone_boundary_cm-1": {"q = (0, 0, 1/2)": [40, 45, 64, 72, 89, 103, 119, 120, 133, 137, 148, 149, 165, 228, 244, 333, 355, 375, 378, 496, 502, 507, 520, 535, 536, 713, 716, 852, 852, 1078, 1090, 1218, 1295], "q = (1, 0, 0)": [42, 64, 66, 86, 90, 106, 115, 123, 123, 134, 154, 158, 161, 211, 257, 339, 350, 364, 412, 501, 504, 512, 518, 527, 530, 677, 741, 841, 967, 1052, 1072, 1213, 1236], "q = (1, 0, 1/2)": [54, 57, 72, 87, 91, 99, 111, 120, 132, 134, 148, 157, 170, 201, 234, 342, 348, 370, 411, 499, 502, 509, 512, 515, 534, 717, 719, 867, 897, 1058, 1076, 1222, 1252], "q = (1/2, 1/2, 0)": [54, 58, 79, 89, 95, 108, 116, 122, 134, 142, 151, 160, 175, 208, 243, 342, 344, 371, 393, 497, 502, 507, 515, 522, 541, 706, 712, 849, 889, 1070, 1090, 1228, 1234], "q = (1/2, 1/2, 1/2)": [58, 65, 70, 89, 91, 102, 115, 133, 139, 141, 153, 170, 173, 199, 248, 340, 344, 372, 401, 494, 504, 506, 517, 522, 535, 679, 727, 845, 875, 1073, 1092, 1226, 1252]}, "dispersion_cm-1": {"(ζ, 0, 0)": {"ζ = 0": [0, 0, 0, 75, 86, 103, 113, 123, 131, 138, 158, 166, 175, 221, 259, 341, 346, 374, 391, 497, 498, 509, 519, 522, 540, 724, 735, 854, 965, 1064, 1067, 1217, 1220], "ζ = 1/2*": [41, 45, 75, 79, 84, 104, 113, 125, 133, 138, 140, 162, 165, 216, 257, 342, 346, 369, 401, 499, 506, 510, 515, 522, 536, 702, 738, 846, 966, 1059, 1068, 1212, 1233], "ζ = 1": [42, 64, 66, 86, 90, 106, 115, 123, 123, 134, 154, 158, 161, 211, 257, 339, 350, 364, 412, 501, 504, 512, 518, 527, 530, 677, 741, 841, 967, 1052, 1072, 1213, 1236]}, "(0, ζ, 0)": {"ζ = 0": [0, 0, 0, 83, 88, 91, 105, 113, 132, 135, 144, 166, 176, 199, 251, 341, 346, 370, 385, 488, 504, 509, 518, 523, 552, 685, 726, 846, 873, 1055, 1111, 1216, 1254], "ζ = 1/2*": [46, 64, 77, 88, 88, 104, 113, 116, 130, 145, 158, 164, 177, 204, 251, 337, 348, 368, 397, 495, 500, 507, 517, 521, 543, 678, 728, 845, 894, 1070, 1090, 1225, 1238], "ζ = 1": [42, 64, 66, 86, 90, 106, 115, 123, 123, 134, 154, 158, 161, 211, 257, 339, 350, 364, 412, 501, 504, 512, 518, 527, 530, 677, 741, 841, 967, 1052, 1072, 1213, 1236]}, "(0, 0, ζ)": {"ζ = 0": [0, 0, 0, 75, 87, 93, 113, 118, 131, 141, 153, 166, 175, 221, 255, 345, 346, 373, 374, 490, 498, 509, 522, 531, 540, 705, 724, 849, 854, 1067, 1104, 1220, 1295], "ζ = 1/4*": [29, 36, 53, 66, 88, 102, 107, 125, 129, 140, 151, 163, 167, 224, 250, 337, 353, 374, 376, 493, 500, 508, 522, 532, 539, 708, 721, 850, 853, 1070, 1099, 1219, 1295], "ζ = 1/2": [40, 45, 64, 72, 89, 103, 119, 120, 133, 137, 148, 149, 165, 228, 244, 333, 355, 375, 378, 496, 502, 507, 520, 535, 536, 713, 716, 852, 852, 1078, 1090, 1218, 1295]}}, "density_of_states": {"bin_width_cm-1": 100, "percent_of_modes": [15, 24, 6, 11, 4, 15, 2, 4, 5, 1, 6, 0, 6, 0]}, "mean_frequency_cm-1": 431, "mean_frequency_by_element_cm-1": {"Ge": 133, "B": 884, "F": 356}, "debye_temperature_of_the_mean_frequency_K": 827, "widest_gap_cm-1": 125, "branch_groups": [{"branches": 15, "range_cm-1": [0, 261], "kinetic_energy_percent": {"F": 76, "Ge": 19}}, {"branches": 2, "range_cm-1": [333, 355], "kinetic_energy_percent": {"F": 99}}, {"branches": 2, "range_cm-1": [364, 412], "kinetic_energy_percent": {"F": 96}}, {"branches": 6, "range_cm-1": [488, 552], "kinetic_energy_percent": {"F": 94}}, {"branches": 2, "range_cm-1": [677, 742], "kinetic_energy_percent": {"F": 69, "B": 31}}, {"branches": 2, "range_cm-1": [841, 968], "kinetic_energy_percent": {"B": 60, "F": 39}}, {"branches": 2, "range_cm-1": [1052, 1111], "kinetic_energy_percent": {"B": 75, "F": 25}}, {"branches": 2, "range_cm-1": [1211, 1305], "kinetic_energy_percent": {"B": 78, "F": 22}}], "zero_point_energy_meV_per_atom": 80.2, "vibrational_free_energy_meV_per_atom": {"50 K": 80, "100 K": 77, "200 K": 65, "298 K": 46, "600 K": -45, "1000 K": -219}, "vibrational_entropy_J_per_K_mol_atoms": {"50 K": 2.5, "100 K": 7.3, "200 K": 15.4, "298 K": 21.7, "600 K": 35.7, "1000 K": 47.4}, "isochoric_heat_capacity_J_per_K_mol_atoms": {"50 K": 4.8, "100 K": 9.1, "200 K": 14.3, "298 K": 17.5, "600 K": 22.0, "1000 K": 23.7}, "isochoric_specific_heat_at_298_K_J_per_g_K": 0.78, "mean_on_site_force_constant_N_per_m": {"Ge": 126, "B": 578, "F": 223}, "rms_displacement_along_one_axis_at_298_K_Å": {"Ge": 0.134, "B": 0.118, "F": 0.145}, "rms_displacement_along_one_axis_at_0_K_Å": {"Ge": 0.051, "B": 0.059, "F": 0.069}, "rms_displacement_by_axis_at_298_K_Å": {"Ge": {"a": 0.13, "b": 0.125, "c": 0.148}, "B": {"a": 0.115, "b": 0.12, "c": 0.122}, "F": {"a": 0.143, "b": 0.141, "c": 0.153}}}, "ground_state": {"method": "r²SCAN+rVV10", "program": "dft", "energy_above_hull_meV_per_atom": 1, "magnetic_order": "none"}, "notes_on_the_results": {"notes": ["For the interpolation, each force constant, apart from the dipoles' part, which is summed by Ewald's method, is shared among its pair's periodic images, with weights that fall as the seventh power of their distance, and the shares are then adjusted to meet Born and Huang's conditions of rotational invariance and zero stress. That leaves the modes at the superlattice's own wavevectors as they were calculated.", "Calculated apart, the lowest mode is 33 cm⁻¹ at q = (1/5, 1/5, −1/5), where the interpolation gives 31.", "The zone's boundary is listed only where a wave doubles the cell. The softest mode there has 57% of its kinetic energy on F and 39% on Ge.", "The displacements are rough, since they rest on long waves that slide layers, chains or molecules past one another.", "The dispersion's lines are in the reciprocal axes of the conventional cell, and run from Γ up to the wave that doubles the primitive cell. A point with * is interpolated, which is least sure for the lowest branches, and can make a real mode imaginary, or an imaginary one real. At ζ = 0 the longitudinal modes have their shift for that direction."]}, "run_times": {"this_property": ["r²SCAN+rVV10 single point, 36 runs (11 atoms): from 10 s (96 k-points) to 18 s (80 k-points) on 4 vCPUs (AMD EPYC), summing to 7.8 min.", "r²SCAN+rVV10 single point, 150 runs: from 6 s (22 atoms, 48 k-points) to 26 s (55 atoms, 16 k-points) on 16 vCPUs (AMD EPYC), summing to 29 min.", "r²SCAN DFPT permittivity and Born charges with their ground state (11 atoms, 72 k-points, further k-points of its own for the field's response): 10 s on 16 vCPUs (AMD EPYC).", "phonopy, phonon spectrum and thermal properties from given force constants (11 atoms): 17 s on 4 vCPUs (Intel Xeon).", "phonopy, phonon spectrum and thermal properties from given force constants (11 atoms): 47 s on 1 vCPU (Intel Xeon).", "phonopy, phonon density of states from given force constants (11 atoms): 21 s on 1 vCPU (Intel Xeon).", "phonopy, phonon dispersion from given force constants (11 atoms): 1 s on 1 vCPU (Intel Xeon).", "Together these used 8.3 vCPU-hours."]}}